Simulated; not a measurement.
{"formula": "Eu3UO6", "space_group": "R-3", "property": "orbital make-up of the electronic states", "method": {"name": "r²SCAN, with Löwdin's projections of the states", "program": "our DFT code", "known_error": "In our tests on 61 crystals, our DFT code and VASP agreed within 0.05 eV on a centre and 1 point on a share nine times in ten, but another choice of orbitals often changes a share by 10 to 60% of itself, and typically moves a centre by 0.1 eV, or by 0.3 for an early metal's d and 0.7 for a metal's p."}, "notes": ["Our DFT code projects the states on free atoms' orbitals, made orthogonal by Löwdin's method, and our own script averages over energy, so counts and shares are approximate.", "The remaining notes are on the crystal's structure and ground state.", "r²SCAN can make the volume of a compound of divalent Eu 5% too small.", "A partly filled 5f shell has several states in r²SCAN, and a calculation can end in one that is up to 0.1 eV per atom above the lowest, with another gap and another ranking of the magnetic orders.", "The ground state's moments on uranium are the spins alone, without the orbital moments that spin–orbit coupling brings. The real moments on uranium, and their order, may be quite different, or they may vanish.", "r²SCAN can give a metal moments that are too large, or that the real one lacks, and can choose the wrong order."], "caution": "The crystal's structure or ground state is in some doubt; see the notes after the results.", "values": {"filled_shells": null, "shares_at_the_fermi_level_percent": null}, "structure": {"cell": {"a": 9.955, "c": 11.733}, "sites": [["Eu", "18f", 0.0375, 0.2663, 0.2113], ["U", "3a", 0, 0, 0], ["U", "3b", 0, 0, 0.5], ["O", "18f", 0.0259, 0.1803, 0.8839], ["O", "18f", 0.0291, 0.2013, 0.4066]], "relaxed_in": "r²SCAN", "starting_structure": "a guess, made by putting other elements into another crystal's structure, and relaxing or resizing it with learned potentials"}, "ground_state": {"method": "r²SCAN", "program": "our DFT code", "energy_above_hull_meV_per_atom": 0, "magnetic_order": "ferrimagnetic", "kind_of_order_is_decided_in_this_method": false}, "notes_on_the_results": {"notes": ["A run for this analysis departs from the ground state's: a moment differs by 1.80 μB. So one of the two isn't converged, or they are in different states. For that reason its figures, which follow, don't count as the crystal's values. Filled states per atom, of the shells that this analysis covers, with their centre, and in brackets their mean energies around the 10% and the 90% mark: Eu 5d, 0.9 electrons at −4.68 eV (−5.75 to −3.26); Eu 4f, 6.6 electrons at −0.47 eV (−0.76 to −0.18); U 6d, 1.6 electrons at −5.45 eV (−5.92 to −4.67); U 5f, 2.6 electrons at −2.78 eV (−4.81 to −0.68); O 2p, 4.7 electrons at −4.49 eV (−5.66 to −3.46). Energies are from the Fermi level, and states are counted down to −12 eV. A shell may have gaps between its marks, and a little weight in a distant band can pull either one far out. The d shells of Eu and U are wide enough to take in part of their neighbours' states, so their counts can be too high. In reality the 5f states of U are much changed by spin–orbit coupling and by correlation, which are left out, so their figures are only a rough guide.", "A run for this analysis departs from the ground state's: a moment differs by 1.80 μB. So one of the two isn't converged, or they are in different states. For that reason its figures, which follow, don't count as the crystal's values. States at the Fermi level, per eV and per atom of each element: Eu 5d 0.032, Eu 4f 3.572, U 6d 0.028, U 5f 0.234 and O 2p 0.041. So the states there are 1% Eu 5d, 94% Eu 4f, 2% U 5f, 2% O 2p and 1% in other orbitals. All the states, of both spins, per eV and atom: 1.138 at the Fermi level. Below it they average 1.170 over 0.3 eV and 1.393 over 1.5 eV, and above it 0.369 and 0.522. Within 1.5 eV of the Fermi level, and averaged over about 0.1 eV, that density is highest (4.40) at −0.40 eV, and stays above half of that from −0.72 to −0.28 eV. Unaveraged, it is under 0.002, as in a gap or a very light band, from about −3.06 to −0.86 eV. In reality the 5f states of U are much changed by spin–orbit coupling and by correlation, which are left out, so their figures are only a rough guide.", "The remaining notes are on the crystal's structure and ground state.", "Learned potentials relaxed some other structures of this formula and put them higher, and DFT didn't calculate them, so one may still be lower.", "The magnetic order is undecided, since the lowest states are too close to rank with confidence.", "r²SCAN puts europium's filled 4f states too high, which often closes a gap, and then makes its magnetic order unreliable. In that functional the crystal's electrons nearly fill whole bands, so the real one may well be a semiconductor. r²SCAN puts the filled 5f levels of uranium too high and the empty ones too low, which can close a gap, and then makes its magnetic order unreliable. Such salts are usually insulators, so the real crystal may well have a gap."]}, "run_times": {"this_property": ["Our DFT code, r²SCAN single point with density of states, 2 runs (20 atoms, 10×10×10 k-mesh for the density of states, spin-polarised): 2.9 min (5×5×5 k-mesh) and 5.0 min (8×8×8 k-mesh) on 16 vCPUs (AMD EPYC)."]}}